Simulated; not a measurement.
{"material": "Pmc2₁ InGaN₂(100) [wurtzite (11-20)] on C2/c NdB₃O₆(10-1)", "family": "junctions of semiconductors and insulators", "design": {"substrate": "NdB3O6", "film": "InGaN2", "fit": 1}, "method": "One abrupt interface between two stoichiometric slabs in vacuum, at 0 K, with the film strained to the substrate. Indices are on the axes of each space group's standard setting. Each crystal was relaxed beforehand in r²SCAN+rVV10 in VASP. The learned potential PET-MAD ranked its faces and endings, and with D3 chose the arrangement, and but for magnetic metals and some other magnets set the film's thinning and inner displacements and each slab's far face, which DFT holds as they are. r²SCAN+rVV10 in our DFT code (PAW, 480 eV, dipole correction) relaxed up to 6 Å on each side of the interface, and the same atoms of each slab alone, for up to three pairs of endings. The values are those of the pair with the highest work of separation less the cost of its two cuts, which is the potential's less what the bare slabs gain in DFT. Band edges are those of the unstrained bulk crystals in HSE06, plus any spin–orbit shift from r²SCAN in VASP, lined up by the atoms' potentials in each slab's middle, and followed to the interface along any field there.", "check_against_measurements": {"summary": "The valence offsets were compared with published measurements on 103 pairs, whatever face was measured, and the conduction offsets on 40, many of them derived from measured gaps. They were 0.91 and 0.93 eV off (root mean square). Half of the valence offsets were within 0.38 eV, but 19 missed by over 1 eV, and the worst by 3.9 eV. Sorted afterwards, those with a face that is said to be made neutral by a partly filled plane, or with a warning of a field, did no better than predicting no change, and those with a gap of over 6 eV were about 1.2 eV off. The work and the dipole are unchecked. About a fifth of the library was added after this comparison: most of its magnets, ordered alloys and semimetals, every crystal of over 24 atoms, and those with Pr, Nd or a noble gas.", "properties": {"valence offset": {"bar": "missed, with a mean error in a change of 0.92 eV, against a bar of 0.35 and 1.76 for predicting no change", "least_change_taken_as_resolved": "0.95 eV"}, "conduction offset": {"bar": "missed, with a mean error in a change of 0.70 eV, against a bar of 0.35 and 1.42 for predicting no change", "least_change_taken_as_resolved": "0.95 eV"}}}, "warnings": ["Under this face, InGaN₂'s ordered cell has planes with unlike shares of In and Ga, where a random alloy's are alike. So its bare levels and the values belong to this ordering and ending, and needn't be the alloy's.", "The 4f electrons of Nd are held in the core, as for a trivalent atom, by pslibrary's PAW files with an added f projector that was set by agreement with VASP.", "In real NdB₃O₆, 4f levels can lie inside this gap, which may then be narrower by half an eV or more, and neither code has them.", "InGaN₂ is a small ordered cell, which stands for a crystal whose mixed atoms are usually disordered. Its gap and band edges may differ from a random one's by a few tenths of an eV.", "Nothing tests how far the two crystals would react in time, or whether this interface could be grown. Other faces, endings or oxygen contents can give very different values."], "substrate": {"formula": "NdB3O6", "space_group": "C2/c", "lattice_lengths_A": [9.736, 8.083, 6.314], "face": "(10-1)", "cells_in_the_ending": 1, "outer_planes_before_relaxing": "B₂O₄, O₂ at 0.6 Å, Nd₂B₂ at 0.9 Å, O₂ at 1.2 Å", "on_the_relaxed_bare_face": "each element's outermost atom lies at a depth of 0.0 Å for O, 0.1 Å for B and 0.9 Å for Nd", "hse06_gap_eV": 7.45, "r2scan_rvv10_gap_without_spin_orbit_coupling_eV": 6.28, "spin_orbit_coupling_included": true, "bare_ionisation_energy_eV": 7.73, "bare_electron_affinity_eV": 0.28}, "film": {"formula": "InGaN2", "space_group": "Pmc2_1", "lattice_lengths_A": [3.341, 5.848, 5.45], "face": "(100)", "cells_in_the_ending": 1, "outer_planes_before_relaxing": "Ga₂N₂, In₂N₂ at 1.7 Å", "on_the_relaxed_bare_face": "each element's outermost atom lies at a depth of 0.0 Å for N, 0.3 Å for Ga and 1.6 Å for In", "note": "The lattice lengths are the unstrained crystal's, and the bare levels the strained film's.", "hse06_gap_eV": 1.59, "r2scan_rvv10_gap_without_spin_orbit_coupling_eV": 0.82, "spin_orbit_coupling_included": true, "bare_ionisation_energy_eV": 6.69, "bare_electron_affinity_eV": 5.1}, "fit": "2 cells of InGaN₂(100) on 1 of NdB₃O₆(10-1), with [011] along [101], in 63.7 Å² and 232 atoms; the film is strained by +3.8% and −3.7% in the plane and +0.5% along its normal", "values": {"valence_offset_eV": 1.24, "conduction_offset_eV": -4.61, "work_of_separation_J_per_m2": 0.83, "shortest_distance_across_A": 1.55, "interface_dipole_eV": 0.2, "alignment": "straddling (type I), with the lower conduction edge in InGaN₂ and the higher valence edge in InGaN₂"}, "standard_errors": {"work_of_separation_J_per_m2": 0.01, "valence_offset_eV": 0.37, "conduction_offset_eV": 0.37, "interface_dipole_eV": 0.19, "shortest_distance_across_A": 0.02}, "definitions": {"valence_offset_eV": "The film's valence edge less the substrate's.", "conduction_offset_eV": "The film's conduction edge less the substrate's.", "work_of_separation_J_per_m2": "The energy to part the interface into two relaxed slabs, with the film still strained.", "shortest_distance_across_A": "The shortest distance between an atom of the substrate and one of the film.", "interface_dipole_eV": "How far joining raises the film's levels against the substrate's, from where a common vacuum level puts them.", "standard_errors": "Rough allowances for tied endings, a field in a slab, charge in r²SCAN's bands or a semimetal's gap on the k-mesh. They aren't statistical, and leave out the method's own error."}, "search": ["the learned potential PET-MAD, with D3's dispersion, relaxed 32 placings of 2 pairs of endings, and has a work of separation of 0.74 J/m² for this one", "NdB₃O₆ ends, before relaxing and in one cell of its face, in B₂O₄, O₂ at 0.6 Å, Nd₂B₂ at 0.9 Å, O₂ at 1.2 Å", "InGaN₂ ends, before relaxing and in one cell of its face, in Ga₂N₂, In₂N₂ at 1.7 Å", "InGaN₂'s indices are on its ordered cell's axes, and its (100) is the (11-20) face of its parent wurtzite", "the potential has no spin, and was given La in place of Nd"], "other_endings": ["in the same DFT with InGaN₂ ending in In₂N₂, Ga₂N₂ at 1.7 Å, which ranks 0.01 J/m² behind: valence offset +1.98 eV, conduction offset −3.88 eV, dipole −0.18 eV and work of separation 0.81 J/m², with a bare ionisation energy of 5.58 eV for InGaN₂ and N–B nearest across (its joined cell's furthest atom, of B, moved 0.75 Å; less sure, for a field in a slab)", "another pair of endings ties with the first, in this ranking or in the potential's alone, so its values could have come first"], "bonding": "shortest distance across 1.55 Å (N–B, the film's atom first); contacts within 1.17 times their covalent radii and 0.7 Å of both atoms' shortest: N–B 3.1 per nm² at 1.55–1.61 Å, Ga–O 4.7 per nm² at 1.92–2.09 Å, Ga–Nd 1.6 per nm² at 3.47 Å", "structure": {"cell_A": [[7.883, 0.0, 0.0], [0.0, 8.082, 0.0], [0.0, 0.0, 56.0]], "symbols": "O O O O B B O O Nd Nd B B O O B B O O O O O O O O B B O O Nd Nd B B O O B B O O O O O O O O B B O O Nd Nd B B O O B B O O O O O O O O B B O O Nd Nd B B O O B B O O O O O O O O B B O O Nd Nd B B O O B B O O O O O O O O B B O O Nd Nd B B O O B B O O O O In In N N Ga Ga N N In In N N Ga Ga N N In In N N Ga Ga N N In In N N Ga Ga N N In In N N Ga Ga N N In In N N Ga Ga N N In In N N Ga Ga N N In In N N Ga Ga N N In In N N Ga Ga N N In In N N Ga Ga N N In In N N Ga Ga N N In In N N Ga Ga N N In In N N Ga Ga N N In In N N Ga Ga N N", "substrate_atoms": 120, "positions_from_the_learned_potential_A": [[3.42, 3.25, 7.32], [7.36, 0.78, 7.32], [5.7, 2.52, 7.29], [1.75, 1.52, 7.29], [4.79, 3.52, 7.39], [0.85, 0.52, 7.39], [1.14, 7.27, 7.55], [5.07, 4.85, 7.54], [2.7, 5.58, 8.19], [6.64, 6.54, 8.19], [2.64, 2.27, 8.09], [6.58, 1.77, 8.09], [0.3, 4.73, 8.33], [4.25, 7.38, 8.33], [4.46, 0.55, 8.77], [0.52, 3.49, 8.77], [3.51, 1.51, 9.0], [7.45, 2.53, 9.0], [5.8, 0.88, 9.07], [1.86, 3.16, 9.07], [7.64, 7.17, 10.48], [3.7, 4.95, 10.48], [2.05, 6.54, 10.51], [5.99, 5.58, 10.51], [1.1, 7.53, 10.72], [5.04, 4.6, 10.72], [5.28, 3.35, 11.08], [1.33, 0.69, 11.07], [6.85, 1.59, 11.33], [2.9, 2.45, 11.32], [6.86, 6.3, 11.41], [2.92, 5.82, 11.41], [4.49, 0.69, 11.68], [0.55, 3.35, 11.69], [0.79, 4.59, 12.09], [4.73, 7.54, 12.09], [7.72, 5.56, 12.31], [3.78, 6.56, 12.31], [2.14, 4.93, 12.33], [6.08, 7.19, 12.33], [3.91, 3.15, 13.65], [7.85, 0.89, 13.65], [6.21, 2.52, 13.68], [2.27, 1.52, 13.68], [5.26, 3.51, 13.87], [1.32, 0.54, 13.87], [1.55, 7.36, 14.24], [5.49, 4.76, 14.24], [3.14, 5.63, 14.57], [7.08, 6.49, 14.57], [3.14, 2.26, 14.57], [7.08, 1.78, 14.57], [0.79, 4.76, 14.89], [4.73, 7.36, 14.89], [4.96, 0.54, 15.26], [1.02, 3.51, 15.26], [4.01, 1.52, 15.45], [0.07, 2.52, 15.45], [6.31, 0.89, 15.48], [2.37, 3.15, 15.48], [0.2, 7.19, 16.8], [4.14, 4.93, 16.8], [2.5, 6.56, 16.82], [6.44, 5.56, 16.82], [1.55, 7.55, 17.02], [5.49, 4.58, 17.02], [5.72, 3.32, 17.39], [1.78, 0.72, 17.39], [7.31, 1.59, 17.71], [3.37, 2.45, 17.71], [7.31, 6.3, 17.71], [3.37, 5.82, 17.71], [4.96, 0.72, 18.04], [1.02, 3.32, 18.04], [1.25, 4.58, 18.41], [5.19, 7.55, 18.41], [0.3, 5.56, 18.6], [4.24, 6.56, 18.6], [2.6, 4.93, 18.63], [6.54, 7.19, 18.63], [4.39, 3.16, 20.02], [0.45, 0.89, 20.05], [6.68, 2.52, 20.06], [2.75, 1.51, 20.06], [5.73, 3.5, 20.29], [1.79, 0.54, 20.29], [2.03, 7.38, 20.69], [5.97, 4.74, 20.69], [3.61, 5.64, 21.04], [7.55, 6.49, 21.05], [3.62, 2.27, 20.92], [7.56, 1.79, 20.93], [1.24, 4.76, 21.27], [5.19, 7.39, 21.27], [5.43, 0.56, 21.63], [1.48, 3.51, 21.63], [4.5, 1.55, 21.81], [0.54, 2.53, 21.81], [6.78, 0.9, 21.86], [2.84, 3.17, 21.82], [0.69, 7.19, 23.38], [4.64, 4.95, 23.4], [2.96, 6.51, 23.43], [6.93, 5.6, 23.48], [2.05, 7.53, 23.53], [5.99, 4.6, 23.62], [6.23, 3.31, 23.82], [2.29, 0.75, 23.67], [7.78, 1.57, 24.09], [3.8, 2.52, 24.09], [7.78, 6.38, 24.36], [3.83, 5.79, 24.35], [5.38, 0.91, 24.74], [1.47, 3.29, 24.55], [1.75, 4.4, 25.39], [5.66, 7.8, 25.42], [0.78, 5.62, 25.29], [4.66, 6.63, 25.21], [3.15, 4.84, 25.26], [7.06, 7.36, 25.2], [6.2, 3.25, 48.59], [3.01, 4.05, 48.59], [7.77, 1.92, 48.71], [4.29, 2.43, 48.7], [0.9, 2.09, 47.08], [0.2, 5.43, 47.07], [2.33, 0.72, 47.09], [1.51, 3.94, 47.09], [6.19, 3.44, 45.37], [2.83, 4.04, 45.37], [7.77, 1.91, 45.37], [4.31, 2.41, 45.37], [0.9, 2.08, 43.7], [0.21, 5.42, 43.7], [2.33, 0.72, 43.7], [1.52, 3.93, 43.7], [6.2, 3.44, 42.02], [2.83, 4.04, 42.02], [7.76, 1.91, 42.02], [4.32, 2.42, 42.02], [0.9, 2.08, 40.34], [0.21, 5.42, 40.34], [2.33, 0.72, 40.34], [1.52, 3.93, 40.34], [6.2, 3.44, 38.66], [2.83, 4.04, 38.66], [7.76, 1.91, 38.67], [4.32, 2.42, 38.66], [0.9, 2.08, 36.99], [0.21, 5.42, 36.99], [2.33, 0.72, 36.99], [1.52, 3.93, 36.99], [6.2, 3.44, 35.31], [2.83, 4.04, 35.31], [7.76, 1.91, 35.31], [4.32, 2.42, 35.3], [0.9, 2.08, 33.63], [0.21, 5.42, 33.63], [2.33, 0.72, 33.63], [1.52, 3.93, 33.63], [6.2, 3.44, 31.95], [2.83, 4.04, 31.95], [7.76, 1.91, 31.95], [4.32, 2.42, 31.95], [0.93, 2.08, 30.33], [0.21, 5.41, 30.29], [2.33, 0.69, 30.24], [1.54, 3.93, 30.24], [6.18, 3.44, 28.55], [2.86, 4.11, 28.56], [7.76, 1.92, 28.66], [4.3, 2.44, 28.67], [1.16, 2.19, 27.3], [0.03, 5.34, 27.03], [2.33, 0.83, 26.83], [1.46, 3.99, 26.92], [2.25, 7.29, 48.59], [6.96, 0.01, 48.59], [3.83, 5.96, 48.71], [0.34, 6.47, 48.7], [4.84, 6.13, 47.08], [4.14, 1.38, 47.07], [6.27, 4.76, 47.09], [5.46, 7.98, 47.09], [2.25, 7.48, 45.37], [6.77, 0.0, 45.37], [3.83, 5.95, 45.37], [0.37, 6.45, 45.37], [4.84, 6.12, 43.7], [4.15, 1.38, 43.7], [6.27, 4.76, 43.7], [5.46, 7.97, 43.7], [2.25, 7.48, 42.02], [6.77, 0.0, 42.02], [3.82, 5.95, 42.02], [0.37, 6.46, 42.02], [4.84, 6.12, 40.34], [4.15, 1.38, 40.34], [6.27, 4.76, 40.34], [5.46, 7.97, 40.34], [2.25, 7.48, 38.66], [6.77, 0.0, 38.66], [3.82, 5.95, 38.67], [0.37, 6.46, 38.66], [4.84, 6.12, 36.99], [4.15, 1.38, 36.99], [6.27, 4.76, 36.99], [5.46, 7.97, 36.99], [2.25, 7.48, 35.31], [6.77, 0.0, 35.31], [3.82, 5.95, 35.31], [0.37, 6.46, 35.3], [4.84, 6.12, 33.63], [4.15, 1.38, 33.63], [6.27, 4.76, 33.63], [5.46, 7.97, 33.63], [2.25, 7.48, 31.95], [6.77, 0.0, 31.95], [3.82, 5.95, 31.95], [0.37, 6.46, 31.95], [4.86, 6.13, 30.29], [4.15, 1.35, 30.32], [6.27, 4.75, 30.27], [5.48, 7.98, 30.25], [2.2, 7.47, 28.49], [6.83, 8.08, 28.56], [3.78, 5.99, 28.62], [0.36, 6.46, 28.6], [4.91, 6.05, 27.04], [4.11, 1.16, 27.28], [6.18, 4.71, 26.91], [5.45, 7.98, 26.98]], "relaxed_positions_A": [[3.42, 3.25, 7.32], [7.36, 0.78, 7.32], [5.7, 2.52, 7.29], [1.75, 1.52, 7.29], [4.79, 3.52, 7.39], [0.85, 0.52, 7.39], [1.14, 7.27, 7.55], [5.07, 4.85, 7.54], [2.7, 5.58, 8.19], [6.64, 6.54, 8.19], [2.64, 2.27, 8.09], [6.58, 1.77, 8.09], [0.3, 4.73, 8.33], [4.25, 7.38, 8.33], [4.46, 0.55, 8.77], [0.52, 3.49, 8.77], [3.51, 1.51, 9.0], [7.45, 2.53, 9.0], [5.8, 0.88, 9.07], [1.86, 3.16, 9.07], [7.64, 7.17, 10.48], [3.7, 4.95, 10.48], [2.05, 6.54, 10.51], [5.99, 5.58, 10.51], [1.1, 7.53, 10.72], [5.04, 4.6, 10.72], [5.28, 3.35, 11.08], [1.33, 0.69, 11.07], [6.85, 1.59, 11.33], [2.9, 2.45, 11.32], [6.86, 6.3, 11.41], [2.92, 5.82, 11.41], [4.49, 0.69, 11.68], [0.55, 3.35, 11.69], [0.79, 4.59, 12.09], [4.73, 7.54, 12.09], [7.72, 5.56, 12.31], [3.78, 6.56, 12.31], [2.14, 4.93, 12.33], [6.08, 7.19, 12.33], [3.91, 3.15, 13.65], [7.85, 0.89, 13.65], [6.21, 2.52, 13.68], [2.27, 1.52, 13.68], [5.26, 3.51, 13.87], [1.32, 0.54, 13.87], [1.55, 7.36, 14.24], [5.49, 4.76, 14.24], [3.14, 5.63, 14.57], [7.08, 6.49, 14.57], [3.14, 2.26, 14.57], [7.08, 1.78, 14.57], [0.79, 4.76, 14.89], [4.73, 7.36, 14.89], [4.96, 0.54, 15.26], [1.02, 3.51, 15.26], [4.01, 1.52, 15.45], [0.07, 2.52, 15.45], [6.31, 0.89, 15.48], [2.37, 3.15, 15.48], [0.2, 7.19, 16.8], [4.14, 4.93, 16.8], [2.5, 6.56, 16.82], [6.44, 5.56, 16.82], [1.55, 7.55, 17.02], [5.49, 4.58, 17.02], [5.72, 3.32, 17.39], [1.78, 0.72, 17.39], [7.31, 1.59, 17.71], [3.37, 2.45, 17.71], [7.31, 6.3, 17.71], [3.37, 5.82, 17.71], [4.96, 0.72, 18.04], [1.02, 3.32, 18.04], [1.25, 4.58, 18.41], [5.19, 7.55, 18.41], [0.3, 5.56, 18.6], [4.24, 6.56, 18.6], [2.6, 4.93, 18.63], [6.54, 7.19, 18.63], [4.38, 3.15, 19.92], [0.43, 0.89, 19.94], [6.68, 2.54, 19.96], [2.73, 1.52, 19.97], [5.72, 3.52, 20.18], [1.78, 0.54, 20.18], [2.0, 7.38, 20.57], [5.94, 4.76, 20.59], [3.59, 5.67, 20.92], [7.54, 6.49, 20.93], [3.61, 2.28, 20.82], [7.55, 1.8, 20.82], [1.24, 4.8, 21.2], [5.19, 7.4, 21.18], [5.42, 0.57, 21.53], [1.48, 3.54, 21.55], [4.48, 1.56, 21.73], [0.55, 2.54, 21.7], [6.77, 0.92, 21.77], [2.84, 3.2, 21.71], [0.68, 7.23, 23.17], [4.61, 4.97, 23.2], [2.96, 6.58, 23.24], [6.9, 5.63, 23.28], [2.03, 7.6, 23.35], [5.97, 4.62, 23.4], [6.19, 3.32, 23.58], [2.25, 0.82, 23.52], [7.8, 1.64, 23.87], [3.77, 2.63, 23.89], [7.74, 6.46, 24.15], [3.81, 5.84, 24.15], [5.13, 1.08, 24.99], [1.46, 3.38, 24.24], [1.72, 4.41, 25.16], [5.62, 7.8, 25.34], [0.7, 5.7, 25.12], [4.65, 6.64, 25.02], [3.12, 4.89, 25.07], [6.97, 7.56, 24.83], [6.19, 3.14, 48.36], [3.01, 3.94, 48.37], [7.77, 1.81, 48.49], [4.28, 2.32, 48.47], [0.9, 1.98, 46.85], [0.2, 5.32, 46.85], [2.32, 0.61, 46.86], [1.51, 3.83, 46.86], [6.19, 3.33, 45.15], [2.83, 3.94, 45.15], [7.76, 1.8, 45.15], [4.3, 2.3, 45.15], [0.9, 1.97, 43.48], [0.2, 5.31, 43.48], [2.32, 0.61, 43.48], [1.51, 3.82, 43.48], [6.19, 3.33, 41.8], [2.83, 3.94, 41.8], [7.76, 1.8, 41.8], [4.31, 2.31, 41.8], [0.9, 1.97, 40.12], [0.2, 5.31, 40.12], [2.32, 0.61, 40.12], [1.51, 3.82, 40.12], [6.19, 3.33, 38.44], [2.83, 3.94, 38.44], [7.76, 1.8, 38.44], [4.31, 2.31, 38.44], [0.9, 1.97, 36.76], [0.2, 5.31, 36.76], [2.32, 0.61, 36.76], [1.51, 3.82, 36.76], [6.19, 3.33, 35.08], [2.83, 3.94, 35.08], [7.76, 1.8, 35.08], [4.31, 2.31, 35.08], [0.9, 1.97, 33.4], [0.2, 5.31, 33.4], [2.32, 0.61, 33.4], [1.51, 3.82, 33.4], [6.19, 3.33, 31.72], [2.83, 3.94, 31.72], [7.76, 1.8, 31.72], [4.31, 2.31, 31.72], [0.94, 1.98, 30.11], [0.21, 5.29, 30.06], [2.32, 0.58, 30.02], [1.54, 3.82, 30.02], [6.17, 3.32, 28.33], [2.85, 3.98, 28.32], [7.76, 1.83, 28.45], [4.3, 2.31, 28.38], [1.16, 2.08, 27.08], [0.0, 5.25, 26.84], [2.33, 0.74, 26.65], [1.42, 3.9, 26.66], [2.25, 7.18, 48.36], [6.95, -0.1, 48.37], [3.83, 5.86, 48.49], [0.34, 6.36, 48.47], [4.84, 6.02, 46.85], [4.14, 1.28, 46.85], [6.27, 4.66, 46.86], [5.45, 7.87, 46.86], [2.25, 7.37, 45.15], [6.77, -0.11, 45.15], [3.82, 5.84, 45.15], [0.36, 6.34, 45.15], [4.84, 6.01, 43.48], [4.14, 1.27, 43.48], [6.27, 4.65, 43.48], [5.45, 7.87, 43.48], [2.25, 7.37, 41.8], [6.77, -0.1, 41.8], [3.82, 5.84, 41.8], [0.37, 6.35, 41.8], [4.84, 6.01, 40.12], [4.14, 1.27, 40.12], [6.27, 4.65, 40.12], [5.45, 7.87, 40.12], [2.25, 7.37, 38.44], [6.77, -0.1, 38.44], [3.82, 5.84, 38.44], [0.37, 6.35, 38.44], [4.84, 6.01, 36.76], [4.14, 1.27, 36.76], [6.27, 4.65, 36.76], [5.45, 7.87, 36.76], [2.25, 7.37, 35.08], [6.77, -0.1, 35.08], [3.82, 5.84, 35.08], [0.37, 6.35, 35.08], [4.84, 6.01, 33.4], [4.14, 1.27, 33.4], [6.27, 4.65, 33.4], [5.45, 7.87, 33.4], [2.25, 7.37, 31.72], [6.77, -0.1, 31.72], [3.82, 5.84, 31.72], [0.37, 6.35, 31.72], [4.85, 6.03, 30.06], [4.14, 1.25, 30.06], [6.26, 4.65, 30.04], [5.47, 7.87, 30.04], [2.23, 7.39, 28.25], [6.85, 7.98, 28.41], [3.76, 5.86, 28.41], [0.38, 6.35, 28.4], [4.9, 5.92, 26.85], [4.19, 1.09, 26.86], [6.16, 4.57, 26.65], [5.48, 7.77, 26.88]], "largest_force_eV_per_A": 0.085}, "notes_on_the_results": {"warnings": ["Alone, the slab of NdB₃O₆ carries a field, by which its bare levels were moved 0.13 eV."]}, "run_times": ["structure search with the learned potential PET-MAD and D3 (232 atoms): 964 s on 16 vCPUs (AMD EPYC).", "r²SCAN+rVV10 potentials and edges of a bulk crystal in our DFT code, 2 runs (8 to 20 atoms): 4 to 10 s each on 16 vCPUs (AMD EPYC).", "HSE06 band edges of a bulk crystal in our DFT code (20 atoms): 57 s on 16 vCPUs (AMD EPYC).", "HSE06 band edges of a bulk crystal in our DFT code (8 atoms): 22 s on 16 vCPUs (AMD EPYC).", "r²SCAN+rVV10 relaxation of a slab in our DFT code, 5 runs (112 to 232 atoms): 55 to 1,184 s each on 16 vCPUs (AMD EPYC, Intel Xeon).", "r²SCAN+rVV10 single point of a slab in our DFT code, 2 runs (232 atoms): 178 to 250 s each on 60 vCPUs (Intel Xeon).", "r²SCAN+rVV10 single point of a slab in our DFT code, 3 runs (112 to 120 atoms): 68 to 130 s each on 16 vCPUs (AMD EPYC, Intel Xeon)."]}